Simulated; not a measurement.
{"formula": "RbBeVO4", "space_group": "Pna2_1", "property": "band gap", "method": {"name": "HSE06, without phonons or spin–orbit coupling, but for the values that name the coupling", "program": "dft"}, "notes": ["HSE06's band edges were sought on its k-mesh, at points where the ground state's bands lie at or near their edges, and where its own levels pointed to a narrower gap. So a place that symmetry doesn't fix is usually taken from those bands, and is only rough.", "Coordinates of k are in the reciprocal axes of the conventional cell."], "caution": "The crystal's structure or ground state is in some doubt; see the notes after the results.", "structure": {"cell": {"a": 8.555, "b": 9.153, "c": 5.3}, "sites": [["Rb", "4a", 0.0053, 0.2122, 0], ["Be", "4a", 0.1934, 0.4138, 0.4826], ["V", "4a", 0.1939, 0.5784, 0.9817], ["O", "4a", 0.0029, 0.4215, 0.4845], ["O", "4a", 0.2417, 0.2488, 0.403], ["O", "4a", 0.2375, 0.0278, 0.7725], ["O", "4a", 0.24, 0.9556, 0.2604]], "relaxed_in": "r²SCAN", "starting_structure": "a guess, made by putting other elements into another crystal's structure, and relaxing or resizing it with learned potentials"}, "values": {"band_gap_eV": 5.11, "gap_type": "indirect, but nearly direct", "valence_top_at": "near k = (0, 0, 0.33)", "conduction_bottom_at": "Γ", "least_direct_gap_eV": 5.13, "least_direct_gap_at": "Γ", "band_gap_with_spin_orbit_eV": 5.11}, "ground_state": {"method": "r²SCAN", "program": "dft", "energy_above_hull_meV_per_atom": 8, "band_gap_eV": 3.89, "magnetic_order": "none"}, "notes_on_the_results": {"notes": ["Spin–orbit coupling doesn't change the gap in r²SCAN on this structure, and so is taken not to change HSE06's.", "The remaining notes are on the crystal's structure and ground state.", "The crystal lies 8 meV per atom above another structure of this formula, one from our own calculations in space group F-43m."], "on_the_method": {"known_error": "In our tests on 35 oxides of early transition metals to which it gave over 4 eV, HSE06's gap was always wider than the measured one, mostly an edge of absorption, by 1.0 eV on average."}}, "run_times": {"this_property": ["HSE06 single point with band energies (28 atoms, 18 k-points, bands at 6 k-points): 49 s on 16 vCPUs (Intel Xeon).", "r²SCAN+SOC single point with band energies (28 atoms, 24 k-points, with a search for the band edges over many further k-points): 2.5 min on 16 vCPUs (Intel Xeon).", "Together these used 53 vCPU-minutes.", "Of these, the runs added for a study of the band edges with spin–orbit coupling (methods run: r²SCAN+SOC) used 39 vCPU-minutes.", "A calculation may also rest on runs that weren't added for it."]}}